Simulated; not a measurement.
{"series": "Selective deposition: MoO₂Cl₂ [dichlorodioxomolybdenum] on a layer of SiMe(NMe₂)₃ [tris(dimethylamino)(methyl)silane] on each surface", "what_changes": "the surface", "about": "These values are gathered from the members' own records, and the series may have further members that aren't given here. A pair of members is compared in the methods that have both. The methods disagree on it if two put it in opposite orders, each by more than any stated margin, and it's otherwise too close to tell if one is within that margin. Signs are counted likewise. A percentage is null where the mean size is within the margin. Agreement between methods doesn't show that they're right.", "quantities": [{"quantity": "the whole precursor's adsorption energy on the full layer, in eV", "methods_and_checks": ["Plane-wave PAW DFT on slabs in the DFT code. Learned potentials proposed the structures, r²SCAN+rVV10 converged them, and any other method is a single point on those. Energies have no zero-point terms. Each member has the fastest of its searched reactions, by transition-state theory at 250 °C and 10 Pa, so the sort can change along the series. A product can fall back until its by-product leaves, or until a further step uses it up, which is assumed to take a second. An H atom that splits off an arriving molecule on a metal is assumed not to return. The layer is one packing in a small periodic cell, on an ideal slab, and a missing molecule repeats in every cell. A real layer has a range of gaps, and boundaries and dirt, and can spread aside to make room. A co-reactant can also change it, as by hydrolysing a silane's remaining ligands. So these numbers don't say whether a real film grows. No barrier in a layer has been checked against a measurement. Forty cases on layers were searched again, from another seed and with twice the effort. In r²SCAN+rVV10, 76 bound states moved by 0.06 eV on average (5% of the binding), and three were lower by 0.2 to 0.9 eV. 126 reactions' tops moved by 0.15 eV (13% of their mean distance from the gas's level): 12 were lower by 0.2 to 1.3 eV, and 14 higher by 0.2 to 1.0. So the fastest rate at 250 °C moved over a hundredfold on 17 of 75 faces. Both searches share their potentials and their rules for sites, and can miss the same path. These are calculated steps on ideal slabs, and no forecast of whether or where a film grows, even where the methods agree. A rule that we built on such steps called 22 of 50 published cases of selective deposition rightly (44%), where always saying “no selectivity” gets 25."], "members": [{"member": "amorphous Al₂O₃ with 7.2 OH per nm²", "r²SCAN+rVV10": -1.28, "rev-vdW-DF2": -1.04, "optB88-vdW": -1.28, "HSE06-D3(BJ)": -1.27}, {"member": "amorphous SiO₂ with 4.1 OH per nm²", "r²SCAN+rVV10": -0.64, "rev-vdW-DF2": -0.49, "optB88-vdW": -0.73, "HSE06-D3(BJ)": -0.71}], "agreement": {"margin": 0.1, "all methods": {"on_each_member's_sign": {"agree": 2, "disagree": 0}, "on_each_pair's_order": {"agree": 1, "disagree": 0}}, "rev-vdW-DF2 against r²SCAN+rVV10": {"on_each_member's_sign": {"agree": 2, "disagree": 0}, "on_each_pair's_order": {"agree": 1, "disagree": 0}, "mean_difference": 0.195, "mean_absolute_difference_as_percent_of_the_mean_size": 20.3, "mean_absolute_difference_in_changes_between_members_as_percent_of_their_mean_size": 14.1}, "optB88-vdW against r²SCAN+rVV10": {"on_each_member's_sign": {"agree": 2, "disagree": 0}, "on_each_pair's_order": {"agree": 1, "disagree": 0}, "mean_difference": -0.045, "mean_absolute_difference_as_percent_of_the_mean_size": 4.7, "mean_absolute_difference_in_changes_between_members_as_percent_of_their_mean_size": 14.1}, "HSE06-D3(BJ) against r²SCAN+rVV10": {"on_each_member's_sign": {"agree": 2, "disagree": 0}, "on_each_pair's_order": {"agree": 1, "disagree": 0}, "mean_difference": -0.03, "mean_absolute_difference_as_percent_of_the_mean_size": 4.2, "mean_absolute_difference_in_changes_between_members_as_percent_of_their_mean_size": 12.5}}}, {"quantity": "the energy of the fastest reaction's top on the full layer, from the reactants, in eV", "methods_and_checks": ["Plane-wave PAW DFT on slabs in the DFT code. Learned potentials proposed the structures, r²SCAN+rVV10 converged them, and any other method is a single point on those. Energies have no zero-point terms. Each member has the fastest of its searched reactions, by transition-state theory at 250 °C and 10 Pa, so the sort can change along the series. A product can fall back until its by-product leaves, or until a further step uses it up, which is assumed to take a second. An H atom that splits off an arriving molecule on a metal is assumed not to return. The layer is one packing in a small periodic cell, on an ideal slab, and a missing molecule repeats in every cell. A real layer has a range of gaps, and boundaries and dirt, and can spread aside to make room. A co-reactant can also change it, as by hydrolysing a silane's remaining ligands. So these numbers don't say whether a real film grows. No barrier in a layer has been checked against a measurement. Forty cases on layers were searched again, from another seed and with twice the effort. In r²SCAN+rVV10, 76 bound states moved by 0.06 eV on average (5% of the binding), and three were lower by 0.2 to 0.9 eV. 126 reactions' tops moved by 0.15 eV (13% of their mean distance from the gas's level): 12 were lower by 0.2 to 1.3 eV, and 14 higher by 0.2 to 1.0. So the fastest rate at 250 °C moved over a hundredfold on 17 of 75 faces. Both searches share their potentials and their rules for sites, and can miss the same path. These are calculated steps on ideal slabs, and no forecast of whether or where a film grows, even where the methods agree. A rule that we built on such steps called 22 of 50 published cases of selective deposition rightly (44%), where always saying “no selectivity” gets 25."], "members": [{"member": "amorphous Al₂O₃ with 7.2 OH per nm²", "note": "O–H* + MoO₂Cl₂ → O–MoO₂Cl* + HCl. Somewhere on its path other bonds changed too, or an inhibitor was pushed up.", "r²SCAN+rVV10": -0.14, "rev-vdW-DF2": 0.13, "optB88-vdW": -0.12, "HSE06-D3(BJ)": -0.13}, {"member": "amorphous SiO₂ with 4.1 OH per nm²", "note": "O–H* + MoO₂Cl₂ → O–MoO₂Cl* + HCl.", "r²SCAN+rVV10": 0.01, "rev-vdW-DF2": 0.18, "optB88-vdW": -0.04, "HSE06-D3(BJ)": -0.01}, {"member": "bare Mo(110)", "note": "[C₂H₆N]* + MoO₂Cl₂ → Cl* + [C₂H₆N]MoO₂Cl*, where the inhibitor's group is in square brackets. Its top is a constrained structure, and no saddle. Somewhere on its path other bonds changed too, or an inhibitor was pushed up.", "r²SCAN+rVV10": -0.23, "rev-vdW-DF2": 0.13, "optB88-vdW": -0.11}], "agreement": {"margin": 0.1, "all methods": {"on_each_member's_sign": {"agree": 0, "disagree": 2, "too_close_to_tell": 1}, "on_each_pair's_order": {"agree": 0, "disagree": 0, "too_close_to_tell": 3}}, "rev-vdW-DF2 against r²SCAN+rVV10": {"on_each_member's_sign": {"agree": 0, "disagree": 2, "too_close_to_tell": 1}, "on_each_pair's_order": {"agree": 0, "disagree": 0, "too_close_to_tell": 3}, "mean_difference": 0.267, "mean_absolute_difference_as_percent_of_the_mean_size": 210.5, "mean_absolute_difference_in_changes_between_members_as_percent_of_their_mean_size": 79.2}, "optB88-vdW against r²SCAN+rVV10": {"on_each_member's_sign": {"agree": 2, "disagree": 0, "too_close_to_tell": 1}, "on_each_pair's_order": {"agree": 0, "disagree": 0, "too_close_to_tell": 3}, "mean_difference": 0.03, "mean_absolute_difference_as_percent_of_the_mean_size": 50.0, "mean_absolute_difference_in_changes_between_members_as_percent_of_their_mean_size": 70.8}, "HSE06-D3(BJ) against r²SCAN+rVV10": {"on_each_member's_sign": {"agree": 1, "disagree": 0, "too_close_to_tell": 1}, "on_each_pair's_order": {"agree": 1, "disagree": 0}, "mean_difference": -0.005, "mean_absolute_difference_as_percent_of_the_mean_size": null, "mean_absolute_difference_in_changes_between_members_as_percent_of_their_mean_size": 20.0}}}, {"quantity": "the whole precursor's adsorption energy on the layer with one molecule missing, in eV", "methods_and_checks": ["Plane-wave PAW DFT on slabs in the DFT code. Learned potentials proposed the structures, r²SCAN+rVV10 converged them, and any other method is a single point on those. Energies have no zero-point terms. Each member has the fastest of its searched reactions, by transition-state theory at 250 °C and 10 Pa, so the sort can change along the series. A product can fall back until its by-product leaves, or until a further step uses it up, which is assumed to take a second. An H atom that splits off an arriving molecule on a metal is assumed not to return. The layer is one packing in a small periodic cell, on an ideal slab, and a missing molecule repeats in every cell. A real layer has a range of gaps, and boundaries and dirt, and can spread aside to make room. A co-reactant can also change it, as by hydrolysing a silane's remaining ligands. So these numbers don't say whether a real film grows. No barrier in a layer has been checked against a measurement. Forty cases on layers were searched again, from another seed and with twice the effort. In r²SCAN+rVV10, 76 bound states moved by 0.06 eV on average (5% of the binding), and three were lower by 0.2 to 0.9 eV. 126 reactions' tops moved by 0.15 eV (13% of their mean distance from the gas's level): 12 were lower by 0.2 to 1.3 eV, and 14 higher by 0.2 to 1.0. So the fastest rate at 250 °C moved over a hundredfold on 17 of 75 faces. Both searches share their potentials and their rules for sites, and can miss the same path. These are calculated steps on ideal slabs, and no forecast of whether or where a film grows, even where the methods agree. A rule that we built on such steps called 22 of 50 published cases of selective deposition rightly (44%), where always saying “no selectivity” gets 25."], "members": [{"member": "amorphous Al₂O₃ with 7.2 OH per nm²", "r²SCAN+rVV10": -1.53, "rev-vdW-DF2": -1.23, "optB88-vdW": -1.48, "HSE06-D3(BJ)": -1.54}, {"member": "amorphous SiO₂ with 4.1 OH per nm²", "r²SCAN+rVV10": -0.91, "rev-vdW-DF2": -0.67, "optB88-vdW": -0.9, "HSE06-D3(BJ)": -0.97}, {"member": "bare Mo(110)", "r²SCAN+rVV10": -5.32, "rev-vdW-DF2": -4.86, "optB88-vdW": -4.95}], "agreement": {"margin": 0.1, "all methods": {"on_each_member's_sign": {"agree": 3, "disagree": 0}, "on_each_pair's_order": {"agree": 3, "disagree": 0}}, "rev-vdW-DF2 against r²SCAN+rVV10": {"on_each_member's_sign": {"agree": 3, "disagree": 0}, "on_each_pair's_order": {"agree": 3, "disagree": 0}, "mean_difference": 0.333, "mean_absolute_difference_as_percent_of_the_mean_size": 12.9, "mean_absolute_difference_in_changes_between_members_as_percent_of_their_mean_size": 5.0}, "optB88-vdW against r²SCAN+rVV10": {"on_each_member's_sign": {"agree": 3, "disagree": 0}, "on_each_pair's_order": {"agree": 3, "disagree": 0}, "mean_difference": 0.143, "mean_absolute_difference_as_percent_of_the_mean_size": 5.5, "mean_absolute_difference_in_changes_between_members_as_percent_of_their_mean_size": 8.2}, "HSE06-D3(BJ) against r²SCAN+rVV10": {"on_each_member's_sign": {"agree": 2, "disagree": 0}, "on_each_pair's_order": {"agree": 1, "disagree": 0}, "mean_difference": -0.035, "mean_absolute_difference_as_percent_of_the_mean_size": 2.9, "mean_absolute_difference_in_changes_between_members_as_percent_of_their_mean_size": 8.1}}}, {"quantity": "the energy of the fastest reaction's top on the layer with one molecule missing, from the reactants, in eV", "methods_and_checks": ["Plane-wave PAW DFT on slabs in the DFT code. Learned potentials proposed the structures, r²SCAN+rVV10 converged them, and any other method is a single point on those. Energies have no zero-point terms. Each member has the fastest of its searched reactions, by transition-state theory at 250 °C and 10 Pa, so the sort can change along the series. A product can fall back until its by-product leaves, or until a further step uses it up, which is assumed to take a second. An H atom that splits off an arriving molecule on a metal is assumed not to return. The layer is one packing in a small periodic cell, on an ideal slab, and a missing molecule repeats in every cell. A real layer has a range of gaps, and boundaries and dirt, and can spread aside to make room. A co-reactant can also change it, as by hydrolysing a silane's remaining ligands. So these numbers don't say whether a real film grows. No barrier in a layer has been checked against a measurement. Forty cases on layers were searched again, from another seed and with twice the effort. In r²SCAN+rVV10, 76 bound states moved by 0.06 eV on average (5% of the binding), and three were lower by 0.2 to 0.9 eV. 126 reactions' tops moved by 0.15 eV (13% of their mean distance from the gas's level): 12 were lower by 0.2 to 1.3 eV, and 14 higher by 0.2 to 1.0. So the fastest rate at 250 °C moved over a hundredfold on 17 of 75 faces. Both searches share their potentials and their rules for sites, and can miss the same path. These are calculated steps on ideal slabs, and no forecast of whether or where a film grows, even where the methods agree. A rule that we built on such steps called 22 of 50 published cases of selective deposition rightly (44%), where always saying “no selectivity” gets 25."], "members": [{"member": "amorphous Al₂O₃ with 7.2 OH per nm²", "note": "O–H* + MoO₂Cl₂ → O–MoO₂Cl* + HCl. Somewhere on its path other bonds changed too, or an inhibitor was pushed up.", "r²SCAN+rVV10": -0.98, "rev-vdW-DF2": -0.85, "optB88-vdW": -1.06, "HSE06-D3(BJ)": -1.06}, {"member": "amorphous SiO₂ with 4.1 OH per nm²", "note": "O–H* + MoO₂Cl₂ → O–MoO₂Cl* + HCl.", "r²SCAN+rVV10": -0.18, "rev-vdW-DF2": 0.03, "optB88-vdW": -0.18, "HSE06-D3(BJ)": -0.2}, {"member": "bare Mo(110)", "note": "MoO₂Cl₂ → MoO₂Cl* + Cl*. It's taken to have no barrier, which DFT didn't test."}], "agreement": {"margin": 0.1, "all methods": {"on_each_member's_sign": {"agree": 1, "disagree": 0, "too_close_to_tell": 1}, "on_each_pair's_order": {"agree": 1, "disagree": 0}}, "rev-vdW-DF2 against r²SCAN+rVV10": {"on_each_member's_sign": {"agree": 1, "disagree": 0, "too_close_to_tell": 1}, "on_each_pair's_order": {"agree": 1, "disagree": 0}, "mean_difference": 0.17, "mean_absolute_difference_as_percent_of_the_mean_size": 29.3, "mean_absolute_difference_in_changes_between_members_as_percent_of_their_mean_size": 10.0}, "optB88-vdW against r²SCAN+rVV10": {"on_each_member's_sign": {"agree": 2, "disagree": 0}, "on_each_pair's_order": {"agree": 1, "disagree": 0}, "mean_difference": -0.04, "mean_absolute_difference_as_percent_of_the_mean_size": 6.9, "mean_absolute_difference_in_changes_between_members_as_percent_of_their_mean_size": 10.0}, "HSE06-D3(BJ) against r²SCAN+rVV10": {"on_each_member's_sign": {"agree": 2, "disagree": 0}, "on_each_pair's_order": {"agree": 1, "disagree": 0}, "mean_difference": -0.05, "mean_absolute_difference_as_percent_of_the_mean_size": 8.6, "mean_absolute_difference_in_changes_between_members_as_percent_of_their_mean_size": 7.5}}}]}